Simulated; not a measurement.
{"formula": "RaPdTeO6", "space_group": "P312", "property": "Bader charges", "method": {"name": "r²SCAN, with Bader's analysis of the density", "program": "our DFT code", "known_error": "In our tests on over 100 crystals, our DFT code's and VASP's mean charges of an element differed by 0.01 e in the median, and by about 0.3 e at most, in perchlorates, where our DFT code's match a calculation with all the electrons."}, "notes": ["A Bader charge is not an oxidation state: in a salt it's usually smaller, and in an alloy it also counts how the atoms share the space.", "Our own script averages the atoms' charges, and gives any maximum of the density on a bond between two like atoms of a non-metal or metalloid to those atoms.", "The values leave out spin–orbit coupling.", "The remaining notes are on the crystal's structure and ground state.", "Nearly all the compounds of Ra from which the hull is built are copies of like elements' compounds, so a missing competing phase is likelier than usual.", "In our tests on compounds of Rh, Ir, Pd, Pt or Au with oxygen or a halogen, the gap in r²SCAN was typically 30 to 50% narrower than HSE06's, which may itself be too wide."], "values": {"mean_charges_e": {"Ra": 1.75, "Pd": 1.51, "Te": 3.36, "O": -1.1}, "mean_basin_volumes_Å3": {"Ra": 30.3, "Pd": 11.2, "Te": 8.8, "O": 15.2}}, "structure": {"cell": {"a": 5.234, "c": 6.027}, "sites": [["Ra", "1a", 0, 0, 0], ["Pd", "1d", "1/3", "2/3", 0.5], ["Te", "1f", "2/3", "1/3", 0.5], ["O", "6l", 0.3817, 0.0096, 0.6818]], "relaxed_in": "r²SCAN", "starting_structure": "a guess, made by putting other elements into another crystal's structure, with its cell estimated from like compounds, by learned potentials and a fit to DFT's volumes"}, "ground_state": {"method": "r²SCAN", "program": "our DFT code", "energy_above_hull_meV_per_atom": 0, "magnetic_order": "none"}, "run_times": {"this_property": ["Our DFT code, r²SCAN single point with Bader charges (9 atoms, 294 k-points): 35 s on 4 vCPUs (Intel Xeon)."]}}